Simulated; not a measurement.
{"subject": "Diffusion of the Si vacancy along the coincidence interface of Si-terminated CoSi2(111) with N-terminated WC-type TaN(0001)", "series": ["Vacancies, alone or with a guest, diffusing along the coincidence interface of Si-terminated CoSi2(111) with N-terminated WC-type TaN(0001), in which the moving element changes", "Diffusion of the Si vacancy along interfaces of CoSi2 (fluorite), in which the liner or cap changes"], "method": "Plane-wave PAW r²SCAN, at a cutoff of 510 eV, with no spin–orbit coupling, zero-point energy, tunnelling or entropy. The periodic cell has 189 sites and one defect, 9.9 Å from its images. Its size is fixed, as are the atoms at its second interface, 15.2 Å away through the CoSi2 and 9.9 Å on the other side. The perfect crystal's cell has 96 sites, and meshes that are about as dense. The perfect crystal's lowest form was also relaxed in r²SCAN in a cell of 324 sites. That changes its lowest energy by -0.12 eV in r²SCAN, and the segregation energies count from there. PBEsol and RPBE take r²SCAN's change. The perfect crystal's barriers are still the smaller cell's. A learned potential proposed the defect's forms and the hops between them, some of several atoms at once, from 4.5 Å into the CoSi2, where heights are negative, to 1.0 Å beyond the interface. An optimiser of ours then relaxed on r²SCAN's forces the forms that might be lowest, and the forms and saddles of the lowest routes, aiming at 0.03 eV/Å, on 4 k-points and with a Gaussian smearing of 0.25 eV. Those runs had no spin. For some lesser hop it found only a path that stays under the route's top, and no saddle. Hops in which atoms pass from site to site in a ring round the cell, or that take an antisite about half its width from the rest of the defect, were left out. Each relaxed hop was traced from end to end, in steps that move no atom by more than about 1 Å, so a short one may have no points but its ends and its top. No frequencies were calculated. Each energy is a single point on 28 k-points, with a search for lower electronic states, extrapolated from a smearing of 0.15 eV. There the program solves a few k-points and interpolates to the rest, and the search's trials take a coarser mesh. The other methods are such single points on r²SCAN's deciding structures, on 28 k-points, scaled to their own volume of CoSi2: PBEsol (480 eV, lengths × 0.9993) and RPBE (480 eV, lengths × 1.0144). Lengths, charges and moments are r²SCAN's. A route is a chain of hops that carries the defect on without end, at least partly along the named direction, and its migration barrier is its highest point over that defect's lowest form. Either element could hop into the vacancy, making antisites near it (up to three in the search's starts), so the defect is any such group that lacks one Si atom, and it travels whole. Routes that need a second vacancy are left out. The clean interface has the crystal's composition, and a strongly bound defect may mean that a real one doesn't. Each migration barrier counts from the lowest state in its own cell, so where the interface binds the mover it can have a higher one than the crystal and still carry more.", "known_errors": "In random cases without a gap, a second search, twice as hard and on another potential, changed the easiest direction's value by 0.03 eV on average (2% of the mean value), and by over 0.1 eV in 4 of 32, and the other direction's by 0.02 eV on average (1% of the mean value), and by over 0.1 eV in 3 of 32. In tests, mostly of metals' grain boundaries, a new search in a cell of about twice the area changed the easiest direction's value by 0.15 eV on average (8% of the mean value), and by over 0.1 eV in 7 of 12, and the other direction's by 0.13 eV on average (6% of the mean value), and by over 0.1 eV in 3 of 11. One ordered boundary or interface at 0 K isn't a real one, which is more disordered and has many routes. ", "lab_check": "This sort missed its lab check, of activation energies along wires' interfaces. Differences between liners or caps were off by 0.39 eV, or 128% of their measured size. Real liners and caps are often amorphous, and ours are crystals.", "clean_interface": {"method": "r²SCAN", "surface_cells_of_wire_and_partner": [7, 12], "angle_between_their_shortest_lattice_vectors_deg": 10.9, "wire_strain_percent": 0, "partner_principal_strains_percent": [-2.2, -2.2], "wire_thickness_A": 15.2, "partner_thickness_A": 9.9, "wire_atoms_in_a_full_layer": 21, "wire_atoms_added_at_the_interface": 0, "wires_outer_layers": [{"atoms": 21, "spacing_from_the_partners_first_layer_A": 2.14}], "pairs_across_the_interface": {"Co-N": {"shortest_A": 2.03, "within_2.36_A": {"pairs_per_nm2": 7.0, "mean_A": 2.12}}, "Co-Ta": {"shortest_A": 3.08, "within_3.55_A": {"pairs_per_nm2": 3.5, "mean_A": 3.29}}, "Si-N": {"shortest_A": 1.7, "within_2.18_A": {"pairs_per_nm2": 14.0, "mean_A": 1.8}}, "Si-Ta": {"shortest_A": 2.53, "within_3.37_A": {"pairs_per_nm2": 12.8, "mean_A": 3.0}}}, "a_layer_of_the_wire": "It has 3 planes, over which its values are means. The outermost plane is 1.38 Å from the partner's first layer.", "work_of_parting_one_layer_within_the_wire_J_m2": 3.07, "found_by": "learned potentials' searches over translations and the number of the wire's formula units, with the lowest forms relaxed in r²SCAN. The orientation and termination were chosen, and the interface was kept sharp."}, "doubts": ["Some of these results are doubtful; see the notes after them."], "in_the_perfect_crystal": [{"defect": "the Si vacancy", "searched": {"PET-MAD": {"starts": 70, "forms": 35, "paths": 66}, "r²SCAN": {"forms": 8, "paths": 1, "further_tops_looked_at": 3}}, "forms": [{"form": "A", "emptiest_Si_site_before_it_was_emptied": {"neighbours_A": {"Co": [2.3, 2.3, 2.3, 2.3], "Si": [2.66, 2.66, 2.66, 2.66, 2.66, 2.66]}, "next_atom_beyond_those_A": 3.76, "Voronoi_volume_A3": 13.5}, "nearest_atom_to_that_site_now_A": 2.15, "over_the_lowest_form_eV": {"r²SCAN": 0.0}}, {"form": "B", "antisites": ["Co on Si, 2.3 Å from the empty site"], "element_of_the_empty_site": "Co", "emptiest_Co_site_before_it_was_emptied": {"neighbours_A": {"Si": [2.3, 2.3, 2.3, 2.3, 2.3, 2.3, 2.3, 2.3]}, "next_atom_beyond_those_A": 3.76, "Voronoi_volume_A3": 10.6}, "nearest_atom_to_that_site_now_A": 2.14, "over_the_lowest_form_eV": {"r²SCAN": 0.69}}, {"form": "C", "atoms_between_sites": ["Co"], "element_of_the_empty_site": "Co", "emptiest_Co_site_before_it_was_emptied": {"neighbours_A": {"Si": [2.3, 2.3, 2.3, 2.3, 2.3, 2.3, 2.3, 2.3]}, "next_atom_beyond_those_A": 3.76, "Voronoi_volume_A3": 10.6}, "nearest_atom_to_that_site_now_A": 2.27, "host_atoms_well_off_their_sites": 1, "over_the_lowest_form_eV": {"r²SCAN": 0.75}}, {"form": "D", "antisites": ["Co on Si, 4.4 Å from the empty site"], "element_of_the_empty_site": "Co", "emptiest_Co_site_before_it_was_emptied": {"neighbours_A": {"Si": [2.3, 2.3, 2.3, 2.3, 2.3, 2.3, 2.3, 2.3]}, "next_atom_beyond_those_A": 3.76, "Voronoi_volume_A3": 10.6}, "nearest_atom_to_that_site_now_A": 2.28, "over_the_lowest_form_eV": {"r²SCAN": 0.75}}, {"form": "E", "atoms_between_sites": ["Co"], "element_of_the_empty_site": "Co", "emptiest_Co_site_before_it_was_emptied": {"neighbours_A": {"Si": [2.3, 2.3, 2.3, 2.3, 2.3, 2.3, 2.3, 2.3]}, "next_atom_beyond_those_A": 3.76, "Voronoi_volume_A3": 10.6}, "nearest_atom_to_that_site_now_A": 2.23, "host_atoms_well_off_their_sites": 1, "over_the_lowest_form_eV": {"r²SCAN": 1.16}}, {"form": "F", "antisites": ["Co on Si, 4.6 Å from the empty site", "Si on Co, 2.3 Å from the empty site"], "element_of_the_empty_site": "Si", "emptiest_Si_site_before_it_was_emptied": {"neighbours_A": {"Co": [2.3, 2.3, 2.3, 2.3], "Si": [2.66, 2.66, 2.66, 2.66, 2.66, 2.66]}, "next_atom_beyond_those_A": 3.76, "Voronoi_volume_A3": 13.5}, "nearest_atom_to_that_site_now_A": 1.99, "over_the_lowest_form_eV": {"r²SCAN": 1.93}}, {"form": "G", "emptiest_Si_site_before_it_was_emptied": {"neighbours_A": {"Co": [2.3, 2.3, 2.3, 2.3], "Si": [2.66, 2.66, 2.66, 2.66, 2.66, 2.66]}, "next_atom_beyond_those_A": 3.76, "Voronoi_volume_A3": 13.5}, "nearest_atom_to_that_site_now_A": 2.07, "host_atoms_well_off_their_sites": 1, "over_the_lowest_form_eV": {"r²SCAN": 2.36}}, {"form": "H", "antisites": ["Co on Si, 3.8 Å from the empty site", "Si on Co, 4.4 Å from the empty site"], "element_of_the_empty_site": "Si", "emptiest_Si_site_before_it_was_emptied": {"neighbours_A": {"Co": [2.3, 2.3, 2.3, 2.3], "Si": [2.66, 2.66, 2.66, 2.66, 2.66, 2.66]}, "next_atom_beyond_those_A": 3.76, "Voronoi_volume_A3": 13.5}, "nearest_atom_to_that_site_now_A": 2.13, "over_the_lowest_form_eV": {"r²SCAN": 2.61}}], "main_hops": [{"hop": 1, "between_forms": ["A", "A"], "atoms_that_move_A": [["Si", 2.74]], "Si_at_the_top": {"neighbours_A": {"Co": [2.1, 2.1]}, "next_atom_beyond_those_A": 2.74, "Voronoi_volume_A3": 15.8, "Bader_charge_e": 0.88}, "top_over_its_two_ends_eV": {"r²SCAN": [1.91, 1.91]}, "top_over_the_lowest_form_eV": {"r²SCAN": 1.91}}], "lowest_route_in_any_direction": {"hops_in_a_repeat": 2, "repeat_A": 3.76, "highest_hop": 1, "migration_barrier_eV": {"r²SCAN": 1.91, "PBEsol": 1.73, "RPBE": 1.64}}}], "at_the_interface": [{"defect": "the Si vacancy", "searched": {"PET-MAD": {"starts": 807, "forms": 356, "paths": 920}, "r²SCAN": {"forms": 26, "paths": 20, "further_tops_looked_at": 14}}, "forms": [{"form": "A", "antisites": ["Co on Si, 2.3 Å from the empty site"], "atoms_between_sites": ["Co", "Si"], "element_of_the_empty_site": "Co", "emptiest_Co_site_before_it_was_emptied": {"height_A": -1.94, "neighbours_A": {"Si": [2.16, 2.21, 2.23, 2.33, 2.33, 2.34, 2.39]}, "next_atom_beyond_those_A": 2.96, "Voronoi_volume_A3": 11.5}, "nearest_atom_to_that_site_now_A": 1.63, "host_atoms_well_off_their_sites": 1, "over_the_lowest_form_eV": {"r²SCAN": 0.0}}, {"form": "B", "antisites": ["Co on Si, 2.3 Å from the empty site"], "atoms_between_sites": ["Co", "Si", "Si"], "element_of_the_empty_site": "Co", "emptiest_Co_site_before_it_was_emptied": {"height_A": -2.11, "neighbours_A": {"Si": [2.13, 2.26, 2.27, 2.28, 2.33, 2.33, 2.36]}, "next_atom_beyond_those_A": 3.01, "Voronoi_volume_A3": 11.6}, "nearest_atom_to_that_site_now_A": 1.6, "host_atoms_well_off_their_sites": 1, "over_the_lowest_form_eV": {"r²SCAN": 0.01}}, {"form": "C", "antisites": ["Co on Si, 2.3 Å from the empty site"], "atoms_between_sites": ["Co"], "element_of_the_empty_site": "Co", "emptiest_Co_site_before_it_was_emptied": {"height_A": -2.11, "neighbours_A": {"Si": [2.13, 2.26, 2.27, 2.28, 2.33, 2.33, 2.36]}, "next_atom_beyond_those_A": 3.01, "Voronoi_volume_A3": 11.6}, "nearest_atom_to_that_site_now_A": 1.61, "host_atoms_well_off_their_sites": 1, "over_the_lowest_form_eV": {"r²SCAN": 0.09}}, {"form": "D", "emptiest_Si_site_before_it_was_emptied": {"height_A": -4.2, "neighbours_A": {"Co": [2.13, 2.18, 2.24, 2.24], "Si": [2.45, 2.46, 2.56, 2.58]}, "next_atom_beyond_those_A": 3.24, "Voronoi_volume_A3": 12.2}, "nearest_atom_to_that_site_now_A": 1.81, "host_atoms_well_off_their_sites": 3, "over_the_lowest_form_eV": {"r²SCAN": 0.11}}, {"form": "E", "emptiest_Si_site_before_it_was_emptied": {"height_A": -4.2, "neighbours_A": {"Co": [2.13, 2.18, 2.24, 2.24], "Si": [2.45, 2.46, 2.56, 2.58]}, "next_atom_beyond_those_A": 3.24, "Voronoi_volume_A3": 12.2}, "nearest_atom_to_that_site_now_A": 1.8, "host_atoms_well_off_their_sites": 1, "over_the_lowest_form_eV": {"r²SCAN": 0.13}}, {"form": "F", "emptiest_Si_site_before_it_was_emptied": {"height_A": -4.2, "neighbours_A": {"Co": [2.13, 2.18, 2.24, 2.24], "Si": [2.45, 2.46, 2.56, 2.58]}, "next_atom_beyond_those_A": 3.24, "Voronoi_volume_A3": 12.2}, "nearest_atom_to_that_site_now_A": 1.82, "over_the_lowest_form_eV": {"r²SCAN": 0.22}}, {"form": "G", "antisites": ["Co on Si, 2.4 Å from the empty site"], "atoms_between_sites": ["Co", "Co", "Si"], "element_of_the_empty_site": "Co", "emptiest_Co_site_before_it_was_emptied": {"height_A": -1.47, "neighbours_A": {"N": [2.19], "Si": [2.29, 2.31, 2.31, 2.32, 2.34, 2.34, 2.35]}, "next_atom_beyond_those_A": 3.17, "Voronoi_volume_A3": 10.8}, "nearest_atom_to_that_site_now_A": 2.07, "host_atoms_well_off_their_sites": 2, "over_the_lowest_form_eV": {"r²SCAN": 0.24}}, {"form": "H", "emptiest_Si_site_before_it_was_emptied": {"height_A": -4.2, "neighbours_A": {"Co": [2.13, 2.18, 2.24, 2.24], "Si": [2.45, 2.46, 2.56, 2.58]}, "next_atom_beyond_those_A": 3.24, "Voronoi_volume_A3": 12.2}, "nearest_atom_to_that_site_now_A": 1.84, "over_the_lowest_form_eV": {"r²SCAN": 0.25}}, {"form": "I", "emptiest_Si_site_before_it_was_emptied": {"height_A": -2.48, "neighbours_A": {"Co": [2.29, 2.33, 2.33, 2.35], "Si": [2.43, 2.47, 2.58, 2.59, 2.62, 2.65]}, "next_atom_beyond_those_A": 3.44, "Voronoi_volume_A3": 12.6}, "nearest_atom_to_that_site_now_A": 2.09, "over_the_lowest_form_eV": {"r²SCAN": 0.9}}, {"form": "J", "emptiest_Si_site_before_it_was_emptied": {"height_A": -2.11, "neighbours_A": {"Co": [2.27, 2.33, 2.36, 2.48], "Si": [2.43, 2.58, 2.59, 2.6, 2.79]}, "next_atom_beyond_those_A": 3.03, "Voronoi_volume_A3": 13.2}, "nearest_atom_to_that_site_now_A": 1.76, "host_atoms_well_off_their_sites": 4, "over_the_lowest_form_eV": {"r²SCAN": 0.98}}, {"form": "K", "emptiest_Si_site_before_it_was_emptied": {"height_A": -0.86, "neighbours_A": {"N": [1.72]}, "next_atom_beyond_those_A": 2.23, "Voronoi_volume_A3": 11.5}, "nearest_atom_to_that_site_now_A": 1.79, "host_atoms_well_off_their_sites": 3, "over_the_lowest_form_eV": {"r²SCAN": 1.34}}, {"form": "L", "emptiest_Si_site_before_it_was_emptied": {"height_A": -0.35, "neighbours_A": {"N": [1.79, 1.86, 2.03]}, "next_atom_beyond_those_A": 2.34, "Voronoi_volume_A3": 10.0}, "nearest_atom_to_that_site_now_A": 1.77, "host_atoms_well_off_their_sites": 2, "over_the_lowest_form_eV": {"r²SCAN": 1.45}}, {"form": "M", "emptiest_Si_site_before_it_was_emptied": {"height_A": -0.35, "neighbours_A": {"N": [1.79, 1.86, 2.03]}, "next_atom_beyond_those_A": 2.34, "Voronoi_volume_A3": 10.0}, "nearest_atom_to_that_site_now_A": 1.69, "host_atoms_well_off_their_sites": 1, "over_the_lowest_form_eV": {"r²SCAN": 1.46}}], "main_hops": [{"hop": 1, "between_forms": ["K", "I"], "atoms_that_move_A": [["Si", 1.6], ["Si", 1.54], ["Si", 0.84], ["Co", 0.82]], "Si_at_the_top": {"height_A": -1.5, "neighbours_A": {"Co": [2.14, 2.23, 2.42], "N": [2.32], "Si": [2.38]}, "next_atom_beyond_those_A": 2.8, "Voronoi_volume_A3": 13.5, "Bader_charge_e": 0.78, "moment_muB": -0.0}, "top_over_its_two_ends_eV": {"r²SCAN": [0.41, 0.85]}, "top_over_the_lowest_form_eV": {"r²SCAN": 1.75}}, {"hop": 2, "between_forms": ["M", "L"], "atoms_that_move_A": [["Si", 1.15]], "Si_at_the_top": {"height_A": -0.66, "neighbours_A": {"N": [1.7]}, "next_atom_beyond_those_A": 2.16, "Voronoi_volume_A3": 11.4, "Bader_charge_e": 1.55}, "top_over_its_two_ends_eV": {"r²SCAN": [0.36, 0.37]}, "top_over_the_lowest_form_eV": {"r²SCAN": 1.82}}, {"hop": 3, "between_forms": ["H", "I"], "atoms_that_move_A": [["Si", 2.64]], "Si_at_the_top": {"height_A": -3.52, "neighbours_A": {"Co": [2.07, 2.1]}, "next_atom_beyond_those_A": 2.39, "Voronoi_volume_A3": 14.5, "Bader_charge_e": 0.95}, "top_over_its_two_ends_eV": {"r²SCAN": [1.67, 1.03]}, "top_over_the_lowest_form_eV": {"r²SCAN": 1.93}}, {"hop": 4, "between_forms": ["J", "D"], "atoms_that_move_A": [["Si", 2.78]], "Si_at_the_top": {"height_A": -3.52, "neighbours_A": {"Co": [2.06, 2.1]}, "next_atom_beyond_those_A": 2.39, "Voronoi_volume_A3": 14.5, "Bader_charge_e": 0.96}, "top_over_its_two_ends_eV": {"r²SCAN": [1.04, 1.91]}, "top_over_the_lowest_form_eV": {"r²SCAN": 2.02}}], "lowest_route_along_[-101]": {"hops_in_a_repeat": 14, "repeat_A": {"[-101]": 7.52, "[1-21]": 6.51}, "highest_hop": 4, "migration_barrier_eV": {"r²SCAN": 2.02, "PBEsol": 2.08, "RPBE": 1.78}}, "lowest_route_along_[1-21]": {"hops_in_a_repeat": 14, "repeat_A": {"[-101]": 7.52, "[1-21]": 6.51}, "highest_hop": 4, "migration_barrier_eV": {"r²SCAN": 2.02, "PBEsol": 2.08, "RPBE": 1.78}}}], "result": {"in the perfect crystal": {"migration_barrier_eV": {"r²SCAN": 1.91, "PBEsol": 1.73, "RPBE": 1.64}}, "along [-101]": {"migration_barrier_eV": {"r²SCAN": 2.02, "PBEsol": 2.08, "RPBE": 1.78}}, "along [1-21]": {"migration_barrier_eV": {"r²SCAN": 2.02, "PBEsol": 2.08, "RPBE": 1.78}}, "segregation_energy_eV_negative_if_bound": {"r²SCAN": -1.28, "PBEsol": -1.55, "RPBE": -1.14}, "easiest_top_over_the_lowest_state_in_the_perfect_crystal_eV": {"r²SCAN": 0.74, "PBEsol": 0.53, "RPBE": 0.64}, "easiest_direction_less_the_perfect_crystal_eV": {"r²SCAN": 0.11, "PBEsol": 0.35, "RPBE": 0.14}, "agreement": "The methods agree on the sign. In r²SCAN, PBEsol and RPBE the migration barrier is higher along the interface. They span 0.24 eV, or 69% of the largest.", "with_the_segregation_energy_counted": {"about": "That difference plus the segregation energy is the change in the activation energy of the flux that this defect carries, while it's dilute and in equilibrium with the perfect crystal. A strongly bound one soon fills its sites, and then gains less. Another defect may carry more.", "easiest_direction_less_the_perfect_crystal_eV": {"r²SCAN": -1.17, "PBEsol": -1.2, "RPBE": -1.0}, "agreement": "The methods agree on the sign. In r²SCAN, PBEsol and RPBE that flux has a lower activation energy along the interface. They span 0.20 eV, or 17% of the largest."}, "log10_rates": {"about": "The common logarithm of (kT/h) exp(−E/kT), per second, with that migration barrier as E. The prefactor is assumed, and entropies and correlation are left out, so it may be off by a few powers of ten. It's for a defect that is already there.", "at_100_C": {"easiest direction": {"r²SCAN": -14.4, "PBEsol": -15.2, "RPBE": -11.2, "spread": 4.0}, "perfect crystal": {"r²SCAN": -12.9, "PBEsol": -10.5, "RPBE": -9.3, "spread": 3.6}}, "at_400_C": {"easiest direction": {"r²SCAN": -2.0, "PBEsol": -2.4, "RPBE": -0.2, "spread": 2.2}, "perfect crystal": {"r²SCAN": -1.2, "PBEsol": 0.2, "RPBE": 0.9, "spread": 2.1}}}}, "structures": {"of": "the Si vacancy, at the interface, relaxed in r²SCAN", "cell_A": [[9.3964, 3.255, 0.0], [-7.5171, 6.51, 0.0], [-0.7754, 0.2275, 25.0582]], "interface_at_z_A": 12.53, "symbols": "Co Co Co Co Co Co Co Ta Ta Ta Ta Ta Ta Ta Ta Ta Ta Ta Ta N N N N N N N N N N N N Si Si Si Si Si Si Si Si Si Si Si Si Si Si Co Co Co Co Co Co Co Co Co Co Co Co Co Co Co Co Co Co Co Co Co Co Co Co Co Co Co Co N N N N N N N N N N N N Ta Ta Ta Ta Ta Ta Ta Ta Ta Ta Ta Ta N N N N N N N N N N N N Ta Ta Ta Ta Ta Ta Ta Ta Ta Ta Ta Ta N N N N N N N N N N N N Si Si Si Si Si Si Si Si Si Si Si Si Si Si Si Si Si Si Si Si Si Si Si Si Si Si Si Si Si Si Si Si Si Si Si Si Si Si Si Si Si Si Si Si Si Si Si Si Si Si Si Si Si Si Si", "lowest_form_A": [[6.92, 2.9, 23.79], [-4.01, 3.24, 24.41], [-6.06, 6.5, 23.66], [-0.22, 3.02, 23.9], [-2.21, 6.38, 23.61], [3.49, 3.05, 23.75], [1.75, 6.31, 23.8], [0.34, 1.65, 20.4], [-3.5, 4.88, 20.4], [-2.52, 2.18, 20.39], [0.32, 9.25, 20.28], [-6.31, 5.42, 20.39], [4.04, 5.92, 20.4], [5.02, 3.21, 20.4], [1.24, 6.48, 20.29], [2.19, 3.77, 20.4], [-4.4, 7.58, 20.32], [-1.62, 7.06, 20.34], [-0.64, 4.39, 20.41], [-1.22, 1.07, 21.62], [-5.1, 4.27, 21.66], [5.32, 4.85, 21.65], [-1.12, 8.68, 21.72], [1.47, 8.1, 21.56], [2.38, 5.4, 21.76], [3.46, 2.63, 21.77], [-0.35, 6.09, 21.67], [0.6, 3.31, 21.8], [-5.9, 7.04, 21.73], [-3.16, 6.54, 21.75], [-2.22, 3.82, 21.66], [-0.59, 0.9, 23.2], [-2.21, 4.07, 23.35], [-4.24, 7.51, 22.83], [1.65, 4.19, 22.98], [0.08, 7.57, 22.54], [5.31, 4.47, 23.31], [3.68, 7.44, 23.27], [-2.16, 1.92, 24.7], [-4.09, 5.49, 24.52], [1.62, 2.03, 24.68], [-0.27, 5.27, 24.54], [-2.31, 8.39, 24.72], [3.48, 5.18, 24.72], [1.52, 8.48, 24.53], [2.3, 8.18, 1.78], [-1.44, 1.61, 1.91], [-3.33, 4.87, 1.69], [2.33, 1.63, 1.89], [0.42, 4.92, 1.82], [-1.5, 8.11, 1.89], [4.12, 4.88, 1.96], [4.18, 7.06, 5.0], [0.36, 0.55, 4.97], [-1.57, 3.79, 4.99], [-3.4, 6.92, 5.01], [2.24, 3.76, 4.99], [0.44, 7.04, 4.91], [5.98, 3.72, 4.99], [5.98, 5.99, 8.05], [-5.24, 5.84, 8.12], [0.44, 2.65, 8.18], [-1.56, 5.87, 7.91], [4.12, 2.67, 8.14], [2.15, 5.84, 8.12], [0.36, 9.19, 8.01], [-1.5, 1.61, 11.14], [-3.42, 4.82, 6.54], [2.4, 1.41, 11.38], [-1.62, 5.74, 10.28], [-1.37, 8.15, 11.16], [4.14, 4.94, 11.23], [1.86, 7.92, 11.18], [-1.2, 1.09, 13.12], [-5.01, 4.32, 13.25], [5.3, 4.8, 13.14], [-1.26, 8.79, 13.11], [1.61, 8.26, 13.15], [2.47, 5.3, 13.28], [3.29, 2.76, 13.23], [-0.24, 6.01, 13.24], [0.7, 3.35, 13.3], [-6.04, 7.12, 13.13], [-3.15, 6.51, 13.24], [-2.16, 3.84, 13.21], [0.31, 1.7, 14.55], [-3.44, 4.89, 14.52], [-2.5, 2.18, 14.49], [0.3, 9.25, 14.51], [-6.24, 5.44, 14.53], [4.08, 5.93, 14.52], [4.96, 3.23, 14.53], [1.3, 6.56, 14.49], [2.19, 3.8, 14.71], [-4.43, 7.6, 14.5], [-1.56, 7.09, 14.48], [-0.61, 4.38, 14.52], [-1.26, 1.11, 16.0], [-5.01, 4.33, 16.0], [5.32, 4.88, 16.0], [-1.26, 8.69, 15.98], [1.57, 8.16, 15.99], [2.52, 5.45, 16.05], [3.44, 2.7, 16.06], [-0.31, 5.99, 15.98], [0.6, 3.28, 16.07], [-5.96, 7.07, 16.01], [-3.14, 6.52, 15.98], [-2.2, 3.8, 15.99], [0.3, 1.64, 17.47], [-3.46, 4.88, 17.45], [-2.52, 2.18, 17.45], [0.3, 9.24, 17.42], [-6.27, 5.43, 17.44], [4.07, 5.97, 17.46], [5.01, 3.26, 17.46], [1.25, 6.52, 17.43], [2.18, 3.8, 17.5], [-4.39, 7.59, 17.44], [-1.58, 7.06, 17.42], [-0.65, 4.35, 17.46], [-1.25, 1.11, 18.88], [-5.04, 4.34, 18.9], [5.32, 4.87, 18.91], [-1.26, 8.68, 18.86], [1.56, 8.14, 18.84], [2.5, 5.42, 18.89], [3.45, 2.71, 18.9], [-0.34, 5.98, 18.86], [0.61, 3.27, 18.92], [-5.97, 7.05, 18.89], [-3.15, 6.5, 18.87], [-2.21, 3.81, 18.91], [-5.24, 6.04, 1.0], [0.46, 2.74, 1.12], [-1.41, 6.0, 0.99], [4.18, 2.76, 1.1], [2.31, 6.01, 1.04], [0.38, 9.22, 1.06], [6.02, 5.88, 1.45], [0.45, 0.55, 2.66], [-1.44, 3.82, 2.66], [-3.35, 7.01, 2.67], [2.25, 3.79, 2.68], [0.42, 7.07, 2.62], [6.04, 3.74, 2.71], [4.13, 7.08, 2.67], [-3.38, 4.84, 4.02], [2.28, 1.6, 4.2], [0.38, 4.86, 4.16], [-1.51, 8.07, 4.2], [4.11, 4.86, 4.24], [2.29, 8.14, 4.15], [-1.52, 1.6, 4.22], [-5.36, 5.98, 5.76], [0.37, 2.69, 5.79], [-1.4, 5.98, 5.67], [4.12, 2.64, 5.78], [2.26, 5.94, 5.76], [0.38, 9.19, 5.72], [6.0, 5.83, 5.73], [-1.41, 3.68, 7.28], [-3.41, 7.08, 7.31], [2.26, 3.72, 7.27], [0.35, 7.0, 7.24], [5.98, 3.76, 7.29], [3.99, 6.93, 7.32], [0.39, 0.5, 7.29], [-3.34, 4.85, 9.04], [2.3, 1.53, 8.96], [0.22, 4.83, 8.99], [-1.51, 7.98, 8.88], [4.1, 4.82, 8.88], [2.16, 8.04, 8.84], [-1.52, 1.58, 8.82], [0.49, 2.53, 10.45], [4.19, 2.65, 10.43], [2.2, 5.8, 10.36], [0.32, 9.27, 10.22], [5.99, 5.84, 10.3], [-5.44, 5.88, 10.36], [-1.74, 3.95, 11.55], [-3.16, 6.66, 11.54], [2.11, 3.78, 12.21], [0.03, 6.35, 11.57], [6.09, 3.72, 11.99], [4.12, 7.18, 11.62], [-7.48, 6.63, 12.25]], "top_of_the_easiest_route_A": [[6.92, 2.9, 23.79], [-4.01, 3.24, 24.41], [-6.06, 6.5, 23.66], [-0.22, 3.02, 23.9], [-2.21, 6.38, 23.61], [3.49, 3.05, 23.75], [1.75, 6.31, 23.8], [0.34, 1.65, 20.4], [-3.5, 4.88, 20.4], [-2.52, 2.18, 20.39], [0.32, 9.25, 20.28], [-6.31, 5.42, 20.39], [4.04, 5.92, 20.4], [5.02, 3.21, 20.4], [1.24, 6.48, 20.29], [2.19, 3.77, 20.4], [-4.4, 7.58, 20.32], [-1.62, 7.06, 20.34], [-0.64, 4.39, 20.41], [-1.22, 1.07, 21.62], [-5.1, 4.27, 21.66], [5.32, 4.85, 21.65], [-1.12, 8.68, 21.72], [1.47, 8.1, 21.56], [2.38, 5.4, 21.76], [3.46, 2.63, 21.77], [-0.35, 6.09, 21.67], [0.6, 3.31, 21.8], [-5.9, 7.04, 21.73], [-3.16, 6.54, 21.75], [-2.22, 3.82, 21.66], [-0.59, 0.9, 23.2], [-2.21, 4.07, 23.35], [-4.24, 7.51, 22.83], [1.65, 4.19, 22.98], [0.08, 7.57, 22.54], [5.31, 4.47, 23.31], [3.68, 7.44, 23.27], [-2.16, 1.92, 24.7], [-4.09, 5.49, 24.52], [1.62, 2.03, 24.68], [-0.27, 5.27, 24.54], [-2.31, 8.39, 24.72], [3.48, 5.18, 24.72], [1.52, 8.48, 24.53], [2.28, 8.24, 1.79], [-1.43, 1.67, 1.92], [-3.34, 4.94, 1.7], [2.31, 1.7, 1.87], [0.42, 4.99, 1.8], [-1.47, 8.19, 1.88], [4.12, 4.93, 1.94], [4.14, 7.13, 4.91], [0.41, 0.6, 5.02], [-1.52, 3.9, 4.93], [-3.32, 7.17, 4.88], [2.23, 3.89, 4.98], [0.37, 7.12, 4.99], [5.99, 3.91, 5.02], [5.94, 6.13, 8.2], [-5.64, 6.18, 7.52], [0.23, 2.92, 8.05], [-1.71, 6.04, 8.19], [4.01, 2.89, 8.2], [2.17, 6.09, 8.13], [0.19, 9.33, 8.0], [-1.14, 1.45, 11.21], [-3.17, 4.76, 10.34], [2.77, 1.8, 10.54], [0.3, 4.86, 11.44], [-1.56, 8.29, 11.16], [4.05, 5.23, 11.6], [2.1, 8.34, 11.09], [-1.36, 1.05, 13.17], [-4.98, 4.34, 13.22], [5.35, 4.76, 13.17], [-1.26, 8.71, 13.15], [1.5, 8.08, 13.12], [2.62, 5.24, 13.19], [3.39, 2.7, 13.36], [-0.22, 5.99, 13.14], [0.79, 3.29, 13.21], [-5.99, 7.04, 13.27], [-3.19, 6.51, 13.24], [-2.15, 3.78, 13.28], [0.27, 1.62, 14.49], [-3.43, 4.86, 14.52], [-2.51, 2.18, 14.57], [0.32, 9.19, 14.53], [-6.3, 5.38, 14.5], [4.1, 5.92, 14.5], [4.97, 3.21, 14.58], [1.32, 6.46, 14.52], [2.2, 3.78, 14.69], [-4.41, 7.57, 14.55], [-1.57, 7.04, 14.49], [-0.58, 4.35, 14.51], [-1.26, 1.08, 16.01], [-5.02, 4.32, 15.99], [5.32, 4.86, 16.03], [-1.26, 8.65, 16.01], [1.56, 8.11, 15.99], [2.53, 5.42, 16.05], [3.44, 2.69, 16.08], [-0.31, 5.95, 15.99], [0.6, 3.24, 16.04], [-5.98, 7.04, 16.0], [-3.13, 6.49, 16.0], [-2.18, 3.79, 16.01], [0.3, 1.62, 17.45], [-3.46, 4.87, 17.45], [-2.51, 2.17, 17.47], [0.31, 9.21, 17.42], [-6.27, 5.41, 17.43], [4.07, 5.96, 17.47], [5.01, 3.24, 17.48], [1.25, 6.5, 17.43], [2.18, 3.78, 17.5], [-4.4, 7.57, 17.45], [-1.58, 7.04, 17.43], [-0.64, 4.33, 17.46], [-1.25, 1.1, 18.88], [-5.04, 4.33, 18.9], [5.32, 4.86, 18.92], [-1.26, 8.67, 18.87], [1.56, 8.13, 18.84], [2.5, 5.4, 18.89], [3.44, 2.7, 18.91], [-0.34, 5.97, 18.87], [0.61, 3.26, 18.92], [-5.98, 7.04, 18.89], [-3.15, 6.49, 18.88], [-2.21, 3.81, 18.92], [-5.25, 6.08, 0.99], [0.45, 2.81, 1.11], [-1.41, 6.04, 1.0], [4.18, 2.8, 1.1], [2.31, 6.06, 1.03], [0.39, 9.28, 1.05], [6.03, 5.95, 1.46], [0.44, 0.61, 2.68], [-1.43, 3.89, 2.64], [-3.34, 7.1, 2.6], [2.24, 3.87, 2.67], [0.41, 7.13, 2.66], [6.04, 3.82, 2.72], [4.13, 7.16, 2.62], [-3.34, 4.96, 4.07], [2.27, 1.75, 4.16], [0.37, 4.98, 4.15], [-1.46, 8.25, 4.18], [4.11, 4.95, 4.22], [2.23, 8.2, 4.13], [-1.49, 1.7, 4.22], [-5.15, 6.04, 5.41], [0.32, 2.84, 5.72], [-1.52, 6.05, 5.78], [4.11, 2.84, 5.76], [2.26, 6.07, 5.77], [0.34, 9.29, 5.71], [6.0, 6.09, 5.81], [-1.64, 3.95, 7.24], [-3.43, 7.24, 7.12], [2.15, 3.96, 7.25], [0.24, 7.14, 7.32], [5.88, 3.98, 7.31], [4.08, 7.17, 7.23], [0.04, 0.8, 7.25], [-4.17, 5.98, 9.01], [4.38, 3.27, 10.46], [0.32, 5.0, 8.94], [-1.61, 8.25, 8.85], [4.03, 5.11, 8.86], [2.18, 8.3, 8.79], [-1.55, 1.72, 8.9], [0.53, 2.78, 10.31], [-1.35, 6.1, 10.41], [2.23, 6.16, 10.43], [0.27, 9.25, 10.21], [5.98, 5.81, 10.43], [-5.45, 8.22, 8.48], [-1.66, 3.71, 11.64], [-3.42, 6.7, 11.54], [2.34, 3.52, 12.17], [0.34, 7.24, 12.0], [6.5, 3.78, 12.29], [4.31, 7.66, 11.49], [-6.29, 7.06, 11.57]]}, "notes_on_the_results": {"doubts": ["For the Si vacancy, at the interface: in this narrow cell it can travel through its periodic image, by a closed row of displaced atoms or by leaving a part of itself behind, which is no lone defect's route. Such forms, and the hops whose proposed paths do so, were set aside. "]}, "run_times": ["search for forms and paths on the learned potential PET-MAD, 3 runs (188 atoms): 3,942 to 22,313 s each on 16 vCPUs (AMD EPYC).", "r²SCAN relaxations of forms, paths and saddles in the DFT code, 74 runs (95 to 188 atoms): 194 to 6,124 s each on 8 vCPUs (AMD EPYC, AMD EPYC 9755, Intel Xeon).", "search for forms and paths on the learned potential PET-MAD, 17 runs (95 to 188 atoms): 2 to 4,099 s each on 8 vCPUs (AMD EPYC, Intel Xeon).", "r²SCAN single point, with a search for lower electronic states, in the DFT code, 19 runs (188 to 324 atoms): 69 to 108 s each on one H100.", "PBEsol stresses of the perfect crystal, for its lattice, in the DFT code (3 atoms): 6 s on 16 vCPUs (AMD EPYC).", "PBEsol single point, with a search for lower electronic states, in the DFT code, 4 runs (188 to 189 atoms): 27 to 31 s each on one H100.", "RPBE stresses of the perfect crystal, for its lattice, in the DFT code (3 atoms): 6 s on 16 vCPUs (AMD EPYC).", "RPBE single point, with a search for lower electronic states, in the DFT code, 3 runs (188 atoms): 31 to 35 s each on one H100.", "r²SCAN single point, with a search for lower electronic states, in the DFT code, 5 runs (95 to 189 atoms): 28 to 76 s each on one H200.", "RPBE single point, with a search for lower electronic states, in the DFT code (189 atoms): 30 s on one H200.", "r²SCAN single point, with a search for lower electronic states, in the DFT code, 7 runs (95 to 96 atoms): 327 to 537 s each on 8 vCPUs (AMD EPYC).", "r²SCAN single point, with a search for lower electronic states, in the DFT code, in which at least one calculation stopped for want of memory, 4 runs (95 atoms): 444 to 504 s each on 8 vCPUs (AMD EPYC).", "PBEsol single point, with a search for lower electronic states, in the DFT code, 3 runs (95 to 96 atoms): 219 to 285 s each on 8 vCPUs (AMD EPYC).", "RPBE single point, with a search for lower electronic states, in the DFT code, 3 runs (95 to 96 atoms): 174 to 321 s each on 8 vCPUs (AMD EPYC).", "r²SCAN relaxation (95 atoms): 125 s on 8 vCPUs (Intel Xeon).", "r²SCAN relaxation (323 atoms): 18 s on one H100."]}